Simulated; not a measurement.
{"formula": "YSiBO5", "space_group": "P3_1", "property": "lattice thermal conductivity", "of": {"temperature_K": 600}, "method": {"name": "the phonons' Boltzmann equation with three-phonon, four-phonon and isotope scattering, and wave-like tunnelling between branches, on forces from r²SCAN", "program": "The DFT code, phono3py 4.13 and FourPhonon 1.3, with our own scripts for the force constants", "known_error": "In our test of r²SCAN near 300 K on 44 crystals that are bonded in three dimensions, it lay typically 13% above single crystals' measured values and 50% above polycrystals', and one in ten was off by a factor of 2."}, "notes": ["The crystal is taken as perfectly ordered, and any mixing of its elements on one kind of site, as in a solid solution, would usually lower the conductivity, and greatly if their masses differ widely.", "The conductivity is a mean over directions, for the perfect lattice as it is at 0 K, whether or not that survives to this temperature.", "The force constants were fitted to the forces in 92 randomly displaced supercells, with Born charges found by perturbation theory with r²SCAN.", "The strongest bonds set the cubic forces' share, which says little of a loosely held atom.", "The carriers' medians are weighted by the heat that each mode carries, and that of the free path needn't be the product of the other two. These medians follow whichever modes still carry the heat, so more scattering can raise them.", "Branches are counted from the lowest at each wavevector.", "The phonons' mesh has 343 wavevectors, and a listed mode's share of the heat is that of all its equivalent wavevectors together. The modes nearest Γ also stand for the longer waves that the mesh misses, so their shares, and those of the lowest frequencies, depend on the mesh. The four-phonon rates are sampled at random, so the lifetime and share of a mode that is scattered mostly that way can be far off.", "Tunnelling between branches is in the conductivity, and is left out of the shares of the heat and of the medians.", "An element's sites are numbered in the order in which the structure lists them.", "Wavevectors q are in the reciprocal axes of the conventional cell.", "The remaining notes are on the crystal's structure and ground state.", "The gap in r²SCAN is typically 20 to 30% too narrow, by our tests."], "caution": "The crystal's structure or ground state is in some doubt; see the notes after the results.", "values": {"conductivity_W_per_m_K": 2.4, "conductivity_by_axis_W_per_m_K": {"a": 2.0, "b": 2.0, "c": 3.2}, "isotopically_pure_conductivity_W_per_m_K": 2.4, "conductivity_in_100_nm_grains_W_per_m_K": 2.2, "conductivity_by_axis_within_one_100_nm_grain_W_per_m_K": {"a": 1.8, "b": 1.8, "c": 3.0}, "frequency_below_which_heat_is_carried_in_100_nm_grains_cm-1": {"50%": 92, "90%": 615}, "percent_of_heat_by_the_lowest_three_branches_in_100_nm_grains": 56, "lattice_thermal_diffusivity_mm2_per_s": 0.72, "isochoric_heat_capacity_MJ_per_m3_K": 3.35, "heat_carriers": {"median_free_path_nm": 5.5, "median_speed_km_per_s": 3.6, "median_lifetime_ps": 1.7, "percent_of_heat_capacity_that_carries_half_the_heat": 0.74}, "frequency_below_which_heat_is_carried_cm-1": {"50%": 86, "90%": 579}, "percent_of_heat_by_frequency_cm-1": {"0 to 100": 59, "100 to 200": 16, "200 to 300": 6, "300 to 400": 2, "400 to 500": 6, "500 to 600": 3, "600 to 700": 3, "700 to 800": 3, "over 800": 3}, "percent_of_heat_by_branch": {"1": 18, "2": 29, "3": 13, "4": 2, "5": 1, "6": 2, "7 to 72": 34}, "modes_that_carry_the_most_heat": [{"branch": 2, "at": "q = (1/7, 0, 0)", "equivalent_wavevectors": 6, "frequency_cm-1": 38, "speed_km_per_s": 4.5, "lifetime_ps": 9.4, "percent_of_heat": 6.8}, {"branch": 3, "at": "q = (1/7, 0, 0)", "equivalent_wavevectors": 6, "frequency_cm-1": 65, "speed_km_per_s": 6.9, "lifetime_ps": 2.9, "percent_of_heat": 5.0}, {"branch": 1, "at": "q = (1/7, 0, 0)", "equivalent_wavevectors": 6, "frequency_cm-1": 36, "speed_km_per_s": 3.9, "lifetime_ps": 7.7, "percent_of_heat": 4.3}, {"branch": 2, "at": "q = (0, 0, 1/7)", "equivalent_wavevectors": 2, "frequency_cm-1": 33, "speed_km_per_s": 4.4, "lifetime_ps": 16, "percent_of_heat": 3.6}, {"branch": 1, "at": "q = (0, 1/7, 1/7)", "equivalent_wavevectors": 6, "frequency_cm-1": 48, "speed_km_per_s": 4.1, "lifetime_ps": 6.4, "percent_of_heat": 3.2}, {"branch": 3, "at": "q = (1/7, 0, 1/7)", "equivalent_wavevectors": 6, "frequency_cm-1": 87, "speed_km_per_s": 6.8, "lifetime_ps": 2.1, "percent_of_heat": 3.0}, {"branch": 2, "at": "q = (0, 1/7, 1/7)", "equivalent_wavevectors": 6, "frequency_cm-1": 50, "speed_km_per_s": 4.3, "lifetime_ps": 5.0, "percent_of_heat": 2.8}, {"branch": 2, "at": "q = (1/7, 0, 1/7)", "equivalent_wavevectors": 6, "frequency_cm-1": 50, "speed_km_per_s": 4.4, "lifetime_ps": 4.2, "percent_of_heat": 2.5}], "heat_capacity_weighted_anharmonic_linewidth_percent_of_frequency": 3.6, "cubic_forces_at_classical_thermal_displacements_percent_of_harmonic": 17, "four_phonon_percent_of_heat_carrying_phonons_scattering": 16, "tunnelling_percent_of_conductivity": 38}, "structure": {"cell": {"a": 6.661, "c": 6.535}, "sites": [["Y", "3a", 0.0011, 0.4217, 0], ["Si", "3a", 0.001, 0.4265, 0.4972], ["B", "3a", 0.1183, 0.1005, 0.3655], ["O", "3a", 0.0749, 0.0149, 0.5719], ["O", "3a", 0.1424, 0.3376, 0.3482], ["O", "3a", 0.1501, 0.613, 0.67], ["O", "3a", 0.359, 0.1615, 0.3066], ["O", "3a", 0.5189, 0.3803, 0.6622]], "relaxed_in": "r²SCAN", "starting_structure": "a guess, made by putting other elements into another crystal's structure, and relaxing or resizing it with learned potentials"}, "ground_state": {"method": "r²SCAN", "program": "dft", "energy_above_hull_meV_per_atom": 18, "magnetic_order": "none"}, "notes_on_the_results": {"notes": ["The conductivity would be 13% higher without four-phonon scattering, and unchanged in the relaxation-time approximation.", "Our own correction for the longest sound waves, which phono3py's mesh samples poorly, gives 9% of the conductivity.", "The grains' walls are taken to scatter every phonon. The conductivity in grains includes 0.92 W/(m K) of tunnelling, which was calculated again with the walls' scattering added to the modes' widths. The values by axis within one grain include tunnelling.", "Tunnelling isn't calculated again for the mean values without four-phonon scattering and with one isotope of each element, but is held at 0.92 W/(m K).", "By the fitted force constants, the lowest optical mode at Γ is 87 cm⁻¹, with 55% of its kinetic energy on O (17% on O4 and 12% on O1) and 35% on Y; and the lowest mode of the waves that double the cell, at M, is 85 cm⁻¹, with 65% of its kinetic energy on Y and 28% on O (10% on O3). A mode can be low because its atoms are heavy, so these shares needn't show which atom is held most loosely.", "A separate calculation of its harmonic spectrum, by frozen waves, found no imaginary mode at its own wavevectors.", "The remaining notes are on the crystal's structure and ground state.", "Learned potentials relaxed some other structures of this formula and put them higher, and DFT didn't calculate them, so one may still be lower."]}, "run_times": {"this_property": ["Drawing of randomly displaced supercells: 3 s on 4 vCPUs (AMD EPYC).", "r²SCAN single point, 84 runs: from 7 s (120 atoms, 2 k-points) to 36 s (120 atoms, 4 k-points) on 16 vCPUs (Intel Xeon), summing to 22 min.", "r²SCAN single point, 12 runs (72 atoms, 4 k-points): 18 to 23 s each on 4 vCPUs (Intel Xeon), summing to 4.2 min.", "r²SCAN DFPT permittivity and Born charges with their ground state (24 atoms, 4×4×4 k-mesh, further k-points of its own for the field's response): 29 s on 16 vCPUs (Intel Xeon).", "phono3py and FourPhonon, phonon Boltzmann transport with three-phonon scattering and randomly sampled four-phonon processes, after a fit of force constants to given forces (24 atoms, 343 three-phonon q-points): 8.3 min on 16 vCPUs (Intel Xeon).", "Together these used 8.4 vCPU-hours."]}}